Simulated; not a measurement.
{"material": "amorphous Si₅₅Ta₂₅Sc₂₀ oxynitride with 29% N", "family": "silicate, aluminate and oxynitride glasses", "design": {"Al": 0, "Mg": 0, "Sr": 0, "La": 0, "Y": 0, "Sc": 20, "Ta": 25, "Ti": 0, "nitrogen": 29}, "nominal_atomic_percent": {"Si": 19.87, "Ta": 9.03, "Sc": 7.22, "O": 45.35, "N": 18.52}, "method": "One small cell of this glass, which a learned potential quenched from the melt. r²SCAN in the DFT code relaxed the atoms without spin, in a cell whose volume the potential had set, and HSE06 was run on the result. A gap lies between a cell's highest filled and lowest empty levels at Γ, so tail and defect states count. The formation energy is from the elements' crystals and O₂ and N₂ molecules, with no correction. The quench is many orders of magnitude faster than any real melt's, and the glass has no hydrogen or pores, so a deposited film may be denser or lighter. This composition may crystallise, unmix or lose nitrogen when it is really melted.", "check_against_measurements": "None of these values has been checked against measurements.", "atoms_in_the_cell": {"N": 15, "O": 36, "Sc": 6, "Si": 16, "Ta": 7}, "shows_crystalline_order": false, "formation_energy_ev_per_atom": -2.451, "r2scan_gap_ev": 2.709, "hse06_gap_ev": 3.605, "relaxation": {"converged": true, "steps": 7, "energy_change_ev": -0.27, "largest_force_left_ev_per_angstrom": 0.055}, "structure_from_the_learned_potential": {"cubic_cell_side_angstrom": 10.244, "positions_angstrom": {"N": [[7.77, 1.017, 9.862], [5.453, 0.747, 1.609], [3.693, 2.071, 9.835], [1.163, 7.566, 9.066], [7.027, 3.693, 6.617], [9.645, 7.543, 6.915], [7.85, 6.775, 9.622], [2.488, 1.721, 7.078], [6.593, 9.218, 8.089], [2.465, 5.612, 3.234], [1.28, 0.37, 9.596], [3.011, 8.424, 3.207], [5.355, 9.222, 3.621], [6.993, 6.405, 6.772], [9.238, 9.51, 8.523]], "O": [[4.246, 9.592, 9.681], [3.934, 6.723, 5.328], [7.895, 1.202, 2.179], [10.105, 2.349, 0.696], [3.097, 4.149, 5.557], [2.606, 4.132, 8.166], [0.7, 3.474, 6.202], [3.06, 4.696, 0.31], [6.345, 5.605, 1.262], [7.939, 1.166, 7.095], [8.154, 9.381, 3.748], [1.388, 9.514, 7.017], [8.732, 2.701, 4.959], [0.262, 0.022, 2.286], [9.17, 5.584, 5.072], [2.735, 0.218, 4.83], [6.487, 1.453, 4.952], [6.032, 8.18, 1.096], [4.013, 9.545, 7.225], [3.333, 7.333, 1.041], [3.046, 0.213, 1.552], [8.473, 3.971, 9.467], [1.443, 6.166, 5.743], [0.335, 4.913, 0.657], [3.173, 2.526, 2.264], [0.865, 2.859, 3.524], [8.343, 7.113, 2.057], [4.6, 7.26, 8.581], [5.128, 4.234, 8.917], [6.599, 4.605, 3.665], [9.315, 8.869, 0.766], [0.427, 1.048, 5.251], [0.06, 7.867, 4.319], [0.823, 7.362, 1.903], [8.516, 4.121, 1.907], [6.291, 3.069, 1.242]], "Sc": [[10.014, 6.886, 0.189], [1.865, 4.109, 1.99], [2.935, 6.555, 9.428], [6.924, 4.792, 8.51], [1.851, 0.96, 3.107], [3.907, 8.678, 5.063]], "Si": [[4.947, 8.817, 8.382], [10.218, 6.77, 5.526], [6.861, 1.532, 0.951], [7.123, 7.004, 0.941], [6.923, 4.332, 2.076], [2.791, 5.667, 4.929], [9.375, 3.799, 0.53], [3.693, 3.733, 9.395], [0.36, 8.569, 7.944], [1.753, 0.554, 6.074], [2.257, 3.398, 6.745], [0.096, 2.643, 4.934], [2.37, 7.109, 2.426], [7.515, 2.226, 5.98], [7.795, 0.189, 8.384], [3.964, 1.565, 1.214]], "Ta": [[2.905, 0.571, 8.731], [6.685, 0.312, 3.463], [9.561, 8.581, 2.728], [7.899, 7.682, 7.909], [9.835, 0.424, 0.221], [7.365, 5.111, 5.402], [4.388, 8.978, 1.869]]}}, "structure_relaxed_by_dft": {"cubic_cell_side_angstrom": 10.244, "positions_angstrom": {"N": [[7.768, 1.055, 9.826], [5.448, 0.76, 1.588], [3.651, 2.053, 9.844], [1.176, 7.563, 9.036], [7.096, 3.717, 6.562], [9.606, 7.571, 6.941], [7.89, 6.802, 9.61], [2.483, 1.719, 7.105], [6.592, 9.231, 8.119], [2.417, 5.612, 3.239], [1.241, 0.349, 9.638], [3.052, 8.391, 3.228], [5.402, 9.208, 3.577], [6.925, 6.393, 6.811], [9.253, 9.55, 8.557]], "O": [[4.182, 9.593, 9.677], [3.951, 6.693, 5.311], [7.909, 1.12, 2.121], [10.103, 2.358, 0.697], [3.077, 4.147, 5.561], [2.605, 4.131, 8.168], [0.688, 3.456, 6.205], [3.085, 4.686, 0.315], [6.387, 5.603, 1.222], [7.951, 1.17, 7.059], [8.172, 9.433, 3.808], [1.386, 9.526, 7.019], [8.76, 2.608, 4.886], [0.242, 0.018, 2.32], [9.12, 5.565, 5.135], [2.798, 0.192, 4.84], [6.463, 1.458, 4.947], [6.007, 8.172, 1.034], [4.013, 9.561, 7.214], [3.316, 7.315, 1.049], [3.026, 0.191, 1.61], [8.478, 3.997, 9.495], [1.432, 6.162, 5.773], [0.363, 4.934, 0.658], [3.164, 2.511, 2.285], [0.88, 2.883, 3.511], [8.286, 7.162, 2.105], [4.596, 7.286, 8.562], [5.135, 4.185, 8.917], [6.597, 4.599, 3.642], [9.285, 8.879, 0.784], [0.534, 1.051, 5.189], [0.007, 7.81, 4.337], [0.827, 7.418, 1.895], [8.551, 4.147, 1.923], [6.342, 3.073, 1.235]], "Sc": [[10.055, 6.916, 0.17], [1.886, 4.104, 1.981], [2.966, 6.58, 9.417], [6.941, 4.744, 8.511], [1.827, 0.956, 3.165], [3.988, 8.658, 5.018]], "Si": [[4.922, 8.848, 8.374], [10.189, 6.748, 5.573], [6.864, 1.531, 0.929], [7.122, 7.022, 0.925], [6.955, 4.345, 2.065], [2.778, 5.658, 4.93], [9.4, 3.821, 0.548], [3.684, 3.724, 9.392], [0.344, 8.6, 7.955], [1.816, 0.536, 6.073], [2.248, 3.391, 6.753], [0.123, 2.635, 4.918], [2.36, 7.108, 2.428], [7.546, 2.22, 5.926], [7.801, 0.213, 8.366], [3.93, 1.532, 1.235]], "Ta": [[2.858, 0.562, 8.755], [6.703, 0.316, 3.463], [9.54, 8.576, 2.75], [7.837, 7.682, 7.903], [9.779, 0.434, 0.241], [7.295, 5.165, 5.39], [4.388, 8.961, 1.86]]}}, "run_times": ["a learned potential's quench at 7 K/ps in LAMMPS, 4 melts to a run, 4 runs (399 to 401 atoms): 3,858 to 4,251 s each on 4 vCPUs (AMD EPYC).", "a learned potential's quench of 6 small cells in LAMMPS (80 atoms): 247 s on 4 vCPUs (AMD EPYC).", "r²SCAN relaxation, 6 runs (80 to 81 atoms): 57 to 161 s each on 16 vCPUs (AMD EPYC).", "r²SCAN single point, 6 runs (80 to 81 atoms): 6 to 12 s each on 16 vCPUs (AMD EPYC).", "HSE06 single point, 6 runs (80 to 81 atoms): 14 to 24 s each on 16 vCPUs (AMD EPYC)."]}